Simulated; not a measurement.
{"series": "Adsorption of the hydrides of C, N, O and F on 4H-SiC(0001), with one OH on each top Si atom", "what_changes": "the element", "about": "These values are gathered from the members' own records, and the series may have further members that aren't given here. A pair of members is compared in the methods that have both. The methods disagree on it if two put it in opposite orders, each by more than any stated margin, and it's otherwise too close to tell if one is within that margin. Signs are counted likewise. A percentage is null where the mean size is within the margin. Agreement between methods doesn't show that they're right.", "quantities": [{"quantity": "adsorption energy, in eV", "methods_and_checks": ["Plane-wave PAW DFT, with one adsorbate in a periodic slab's cell. A learned potential proposed the poses, r²SCAN+rVV10 relaxed the best, and the other functionals took its lowest structure, which they relaxed again on metals and left as it was elsewhere, so another form may be lower in them. Each value is for the lowest structure found in which the adsorbate stays whole, counted from the clean slab and the free adsorbate, and is negative for binding. A member that reacted in every start, or in effect in its lowest structure, is missing. Reactions weren't searched for and no barrier was calculated, so a member with no remark on a lower product may be only metastable too. Members can also differ in their cell, as each one's coverage shows, and unlike surfaces in their slab's thickness and in how fully they're ended."], "members": [{"member": "CH4", "note": "1.0 per nm²; no bond to the surface; its class is unchecked against measurements", "r²SCAN+rVV10": -0.13, "rev-vdW-DF2": -0.11, "RPBE-D3": -0.14, "HSE06-D3": -0.13, "ωB97M-V": -0.14}, {"member": "NH3", "note": "1.0 per nm²; hydrogen-bonded; its class is unchecked against measurements", "r²SCAN+rVV10": -0.46, "rev-vdW-DF2": -0.44, "RPBE-D3": -0.37, "HSE06-D3": -0.45, "ωB97M-V": -0.39}, {"member": "H2O", "note": "1.0 per nm²; hydrogen-bonded; its class is unchecked against measurements", "r²SCAN+rVV10": -0.48, "rev-vdW-DF2": -0.43, "RPBE-D3": -0.33, "HSE06-D3": -0.44, "ωB97M-V": -0.4}, {"member": "HF", "note": "1.0 per nm²; hydrogen-bonded; its class is unchecked against measurements", "r²SCAN+rVV10": -0.53, "rev-vdW-DF2": -0.48, "RPBE-D3": -0.36, "HSE06-D3": -0.47, "ωB97M-V": -0.43}], "agreement": {"margin": 0.05, "all methods": {"on_each_member's_sign": {"agree": 4, "disagree": 0}, "on_each_pair's_order": {"agree": 3, "disagree": 0, "too_close_to_tell": 3}}, "rev-vdW-DF2 against r²SCAN+rVV10": {"on_each_member's_sign": {"agree": 4, "disagree": 0}, "on_each_pair's_order": {"agree": 3, "disagree": 0, "too_close_to_tell": 3}, "mean_difference": 0.035, "mean_absolute_difference_as_percent_of_the_mean_size": 8.8, "mean_absolute_difference_in_changes_between_members_as_percent_of_their_mean_size": 9.8}, "RPBE-D3 against r²SCAN+rVV10": {"on_each_member's_sign": {"agree": 4, "disagree": 0}, "on_each_pair's_order": {"agree": 3, "disagree": 0, "too_close_to_tell": 3}, "mean_difference": 0.1, "mean_absolute_difference_as_percent_of_the_mean_size": 26.3, "mean_absolute_difference_in_changes_between_members_as_percent_of_their_mean_size": 49.2}, "HSE06-D3 against r²SCAN+rVV10": {"on_each_member's_sign": {"agree": 4, "disagree": 0}, "on_each_pair's_order": {"agree": 3, "disagree": 0, "too_close_to_tell": 3}, "mean_difference": 0.0275, "mean_absolute_difference_as_percent_of_the_mean_size": 6.9, "mean_absolute_difference_in_changes_between_members_as_percent_of_their_mean_size": 17.2}, "ωB97M-V against r²SCAN+rVV10": {"on_each_member's_sign": {"agree": 4, "disagree": 0}, "on_each_pair's_order": {"agree": 3, "disagree": 0, "too_close_to_tell": 3}, "mean_difference": 0.06, "mean_absolute_difference_as_percent_of_the_mean_size": 16.2, "mean_absolute_difference_in_changes_between_members_as_percent_of_their_mean_size": 27.9}}}]}